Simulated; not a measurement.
{"material": "R-3m Ba₃As₂O₈(01-12) on Fd-3m Co₃O₄(110)", "family": "junctions of semiconductors and insulators", "design": {"substrate": "Co3O4", "film": "Ba3As2O8", "fit": 1}, "method": "One abrupt interface between two stoichiometric slabs in vacuum, at 0 K, with the film strained to the substrate. Indices are on the axes of each space group's standard setting. Each crystal was relaxed beforehand in r²SCAN+rVV10 in VASP. The learned potential PET-MAD ranked its faces and endings, and with D3 chose the arrangement, and but for magnetic metals and some other magnets set the film's thinning and inner displacements and each slab's far face, which DFT holds as they are. r²SCAN+rVV10 in our DFT code (PAW, 480 eV, dipole correction) relaxed up to 6 Å on each side of the interface, and the same atoms of each slab alone, for up to three pairs of endings. The values are those of the pair with the highest work of separation less the cost of its two cuts, which is the potential's less what the bare slabs gain in DFT. Band edges are those of the unstrained bulk crystals in HSE06, plus any spin–orbit shift from r²SCAN in VASP, lined up by the atoms' potentials in each slab's middle, and followed to the interface along any field there.", "check_against_measurements": {"summary": "The valence offsets were compared with published measurements on 103 pairs, whatever face was measured, and the conduction offsets on 40, many of them derived from measured gaps. They were 0.91 and 0.93 eV off (root mean square). Half of the valence offsets were within 0.38 eV, but 19 missed by over 1 eV, and the worst by 3.9 eV. Sorted afterwards, those with a face that is said to be made neutral by a partly filled plane, or with a warning of a field, did no better than predicting no change, and those with a gap of over 6 eV were about 1.2 eV off. The work and the dipole are unchecked. About a fifth of the library was added after this comparison: most of its magnets, ordered alloys and semimetals, every crystal of over 24 atoms, and those with Pr, Nd or a noble gas.", "properties": {"valence offset": {"bar": "missed, with a mean error in a change of 0.92 eV, against a bar of 0.35 and 1.76 for predicting no change", "least_change_taken_as_resolved": "0.95 eV"}, "conduction offset": {"bar": "missed, with a mean error in a change of 0.70 eV, against a bar of 0.35 and 1.42 for predicting no change", "least_change_taken_as_resolved": "0.95 eV"}}}, "known_limit": "Our DFT code often warns that a k-mesh, which is shifted off Γ, lacks the crystal's symmetry. For 107 bulk crystals with that warning, the HSE06 gaps were within 0.1 eV of VASP's. Its effect on the slabs is untested.", "warnings": ["HSE06 can miss a magnet's gap by over 1 eV. It makes those of iron(III)'s and chromium(III)'s oxides too wide, and those of manganese(II)'s compounds too narrow.", "Nothing tests how far the two crystals would react in time, or whether this interface could be grown. Other faces, endings or oxygen contents can give very different values."], "caution": "Some of these results are doubtful; see the notes after them.", "substrate": {"formula": "Co3O4", "space_group": "Fd-3m", "lattice_lengths_A": [8.024, 8.024, 8.024], "face": "(110)", "cells_in_the_ending": 1, "outer_planes_before_relaxing": "CoO₂, Co₄O₄ at 1.6 Å, Co₂O₄ at 3.0 Å (the cut goes through a plane of Co₂O₄, and leaves it partly filled, with CoO₂)", "on_the_relaxed_bare_face": "each element's outermost atom lies at a depth of 0.0 Å for O and 0.2 Å for Co", "space_group_note": "The group is that without the spins. The cell was relaxed in a magnetic order of lower symmetry.", "hse06_gap_eV": 3.2, "r2scan_rvv10_gap_without_spin_orbit_coupling_eV": 1.04, "spin_orbit_coupling_included": false, "bare_ionisation_energy_eV": 7.04, "bare_electron_affinity_eV": 3.84}, "film": {"formula": "Ba3As2O8", "space_group": "R-3m", "lattice_lengths_A": [5.752, 5.752, 21.204], "face": "(01-12)", "cells_in_the_ending": 1, "outer_planes_before_relaxing": "BaO, O at 0.5 Å, As at 1.2 Å, BaO₄ at 2.0 Å", "on_the_relaxed_bare_face": "each element's outermost atom lies at a depth of 0.0 Å for O, 0.5 Å for Ba and 1.2 Å for As", "note": "The lattice lengths are the unstrained crystal's, and the bare levels the strained film's.", "hse06_gap_eV": 6.27, "r2scan_rvv10_gap_without_spin_orbit_coupling_eV": 5.1, "spin_orbit_coupling_included": true, "bare_ionisation_energy_eV": 6.91, "bare_electron_affinity_eV": 0.64}, "fit": "1 cell of Ba₃As₂O₈(01-12) on 1 of Co₃O₄(110), with [2-1-10] along [1-10], in 45.5 Å² and 164 atoms; the film is strained by +2.8% and −1.4% in the plane and −0.3% along its normal", "values": {"valence_offset_eV": -1.83, "conduction_offset_eV": 1.23, "work_of_separation_J_per_m2": 1.28, "shortest_distance_across_A": 1.97, "interface_dipole_eV": -1.96, "alignment": "straddling (type I), with the lower conduction edge in Co₃O₄ and the higher valence edge in Co₃O₄"}, "standard_errors": {}, "definitions": {"valence_offset_eV": "The film's valence edge less the substrate's.", "conduction_offset_eV": "The film's conduction edge less the substrate's.", "work_of_separation_J_per_m2": "The energy to part the interface into two relaxed slabs, with the film still strained.", "shortest_distance_across_A": "The shortest distance between an atom of the substrate and one of the film.", "interface_dipole_eV": "How far joining raises the film's levels against the substrate's, from where a common vacuum level puts them."}, "search": ["the learned potential PET-MAD, with D3's dispersion, relaxed 32 placings, and has a work of separation of 1.23 J/m² for this one", "Co₃O₄ ends, before relaxing and in one cell of its face, in CoO₂, Co₄O₄ at 1.6 Å, Co₂O₄ at 3.0 Å (the cut goes through a plane of Co₂O₄, and leaves it partly filled, with CoO₂)", "Ba₃As₂O₈ ends, before relaxing and in one cell of its face, in BaO, O at 0.5 Å, As at 1.2 Å, BaO₄ at 2.0 Å", "the potential has no spin, and was given Ni in place of Co", "in the search, magnetic Co₃O₄ kept its bulk's structure throughout"], "other_endings": [], "bonding": "shortest distance across 1.97 Å (O–Co, the film's atom first); contacts within 1.17 times their covalent radii and 0.7 Å of both atoms' shortest: O–Co 4.4 per nm² at 1.97 Å, Ba–O 8.8 per nm² at 2.59–3.20 Å, Ba–Co 2.2 per nm² at 3.08 Å", "magnetism": ["bulk Co₃O₄ is antiferromagnetic, with 2.5 µB on Co, which came lowest from 2 collinear starts in VASP's r²SCAN before it was relaxed, by 16 meV for each magnetic atom; longer and non-collinear orders weren't tried, and the real crystal's may differ", "in our DFT code's spheres, which differ from VASP's, its magnetic atoms nearest the interface have 2.3 µB on Co, against 2.2 to 2.3 µB on Co at the bare face; inside the slab they have 2.3 µB on Co", "Co₃O₄'s cells are counted as magnetic ones, and its slab's moments needn't cancel", "with spins started as in the bulk, the joined cell has 2.0 µB, and its parts 4.0"], "moments_of_the_structures_atoms_bohr_magnetons": [-0.01, 0.04, 0.06, 2.64, -2.33, 0.43, 0.43, -0.04, 0.2, -0.04, 0.2, 0.0, 0.02, 0.04, -0.0, 0.08, -0.06, 2.32, -2.33, 0.0, 0.0, -0.05, 0.05, -0.05, 0.05, -0.04, 0.05, 0.0, 0.0, 0.05, -0.05, 2.33, -2.33, 0.0, 0.0, -0.05, 0.05, -0.05, 0.05, -0.05, 0.05, 0.0, -0.0, 0.05, -0.05, 2.33, -2.33, 0.0, 0.0, -0.05, 0.05, -0.05, 0.05, -0.05, 0.05, -0.0, 0.0, 0.05, -0.05, 2.33, -2.33, 0.0, -0.0, -0.05, 0.05, -0.05, 0.05, -0.05, 0.05, -0.0, 0.0, 0.05, -0.05, 2.33, -2.33, 0.0, 0.0, -0.05, 0.05, -0.05, 0.05, -0.05, 0.05, -0.0, 0.0, 0.05, -0.05, 2.33, -2.32, -0.01, -0.0, -0.05, 0.05, -0.05, 0.05, -0.06, 0.05, -0.01, 0.02, 0.05, -0.04, 2.26, -2.32, 0.01, -0.05, -0.06, 0.1, -0.0, 0.09, -0.01, -0.04, 0.01, 0.0, 0.0, -0.0, 0.0, 0.0, 0.0, 0.0, 0.0, -0.0, -0.0, 0.0, 0.0, 0.0, 0.0, 0.0, -0.0, -0.0, -0.0, 0.0, -0.0, 0.0, -0.0, 0.0, 0.0, -0.0, 0.0, -0.0, 0.0, 0.0, -0.0, 0.0, 0.0, 0.0, 0.0, 0.0, -0.0, 0.0, 0.0, 0.0, 0.0, -0.0, 0.0, 0.0, -0.0, 0.0, 0.0, 0.0, 0.0, 0.0, 0.0, 0.0, -0.01], "structure": {"cell_A": [[5.674, 0.0, 0.0], [0.0, 8.024, 0.0], [0.0, 0.0, 56.0]], "symbols": "O Co O Co Co Co Co O O O O O O Co Co O O Co Co Co Co O O O O O O Co Co O O Co Co Co Co O O O O O O Co Co O O Co Co Co Co O O O O O O Co Co O O Co Co Co Co O O O O O O Co Co O O Co Co Co Co O O O O O O Co Co O O Co Co Co Co O O O O O O Co Co O O Co Co Co Co O O O O O Co O O Ba O As O O Ba O O As O Ba O O Ba O As O O Ba O O As O Ba O O Ba O As O O Ba O O As O Ba O O Ba O As O O Ba O O As O Ba O", "substrate_atoms": 112, "positions_from_the_learned_potential_A": [[0.0, 0.9, 7.28], [0.0, 7.02, 7.42], [0.0, 5.12, 7.57], [0.0, 2.01, 8.84], [2.84, 0.0, 8.84], [4.26, 5.01, 8.84], [1.42, 5.01, 8.84], [1.27, 6.92, 8.84], [1.56, 3.11, 8.84], [4.4, 6.92, 8.84], [4.11, 3.11, 8.84], [0.0, 5.12, 10.11], [2.84, 4.91, 10.11], [2.84, 3.01, 10.26], [0.0, 7.02, 10.26], [0.0, 0.9, 10.41], [2.84, 1.11, 10.41], [2.84, 6.02, 11.68], [0.0, 4.01, 11.68], [1.42, 1.0, 11.68], [4.26, 1.0, 11.68], [4.11, 2.91, 11.68], [4.4, 7.12, 11.68], [1.56, 2.91, 11.68], [1.27, 7.12, 11.68], [2.84, 1.11, 12.95], [0.0, 0.9, 12.95], [5.67, 7.02, 13.1], [2.84, 3.01, 13.1], [2.84, 4.91, 13.24], [0.0, 5.12, 13.24], [0.0, 2.01, 14.52], [2.84, 0.0, 14.52], [4.26, 5.01, 14.52], [1.42, 5.01, 14.52], [1.27, 6.92, 14.52], [1.56, 3.11, 14.52], [4.4, 6.92, 14.52], [4.11, 3.11, 14.52], [5.67, 5.12, 15.79], [2.84, 4.91, 15.79], [2.84, 3.01, 15.93], [5.67, 7.02, 15.93], [0.0, 0.9, 16.08], [2.84, 1.11, 16.08], [2.84, 6.02, 17.35], [5.67, 4.01, 17.35], [1.42, 1.0, 17.35], [4.26, 1.0, 17.35], [4.11, 2.91, 17.35], [4.4, 7.12, 17.35], [1.56, 2.91, 17.35], [1.27, 7.12, 17.35], [2.84, 1.11, 18.62], [5.67, 0.9, 18.62], [0.0, 7.02, 18.77], [2.84, 3.01, 18.77], [2.84, 4.91, 18.92], [5.67, 5.12, 18.92], [5.67, 2.01, 20.19], [2.84, 0.0, 20.19], [4.26, 5.01, 20.19], [1.42, 5.01, 20.19], [1.27, 6.92, 20.19], [1.56, 3.11, 20.19], [4.4, 6.92, 20.19], [4.11, 3.11, 20.19], [0.0, 5.12, 21.46], [2.84, 4.91, 21.46], [2.84, 3.01, 21.61], [0.0, 7.02, 21.61], [5.67, 0.9, 21.75], [2.84, 1.11, 21.75], [2.84, 6.02, 23.03], [0.0, 4.01, 23.03], [1.42, 1.0, 23.03], [4.26, 1.0, 23.03], [4.11, 2.91, 23.03], [4.4, 7.12, 23.03], [1.56, 2.91, 23.03], [1.27, 7.12, 23.03], [2.84, 1.11, 24.3], [0.0, 0.9, 24.3], [0.0, 7.02, 24.44], [2.84, 3.01, 24.44], [2.84, 4.91, 24.59], [0.0, 5.12, 24.59], [0.0, 2.01, 25.86], [2.84, 0.0, 25.86], [4.26, 5.01, 25.86], [1.42, 5.01, 25.86], [1.27, 6.92, 25.86], [1.56, 3.11, 25.86], [4.4, 6.92, 25.86], [4.11, 3.11, 25.86], [0.0, 5.12, 27.14], [2.84, 4.91, 27.14], [2.84, 3.01, 27.28], [0.0, 7.02, 27.28], [0.0, 0.9, 27.43], [2.84, 1.11, 27.43], [2.84, 6.02, 28.7], [0.0, 4.01, 28.7], [1.42, 1.0, 28.7], [4.26, 1.0, 28.7], [4.11, 2.91, 28.7], [4.4, 7.12, 28.7], [1.56, 2.91, 28.7], [1.27, 7.12, 28.7], [2.84, 1.11, 29.97], [2.84, 3.01, 30.12], [2.84, 4.91, 30.26], [3.69, 5.37, 48.72], [0.86, 6.04, 48.23], [3.69, 2.58, 47.98], [3.69, 4.18, 47.52], [5.13, 7.68, 46.7], [2.25, 7.68, 46.7], [0.86, 2.0, 46.55], [2.29, 4.43, 46.53], [5.09, 4.44, 46.53], [3.69, 7.88, 45.82], [3.69, 1.37, 45.07], [0.86, 6.1, 44.7], [3.69, 6.66, 44.62], [0.85, 3.18, 44.15], [3.7, 3.78, 44.03], [0.86, 0.45, 43.64], [0.86, 1.98, 42.94], [2.24, 5.47, 42.28], [5.15, 5.47, 42.28], [3.69, 7.83, 42.12], [5.15, 2.16, 41.96], [2.24, 2.16, 41.96], [0.86, 5.66, 41.3], [0.85, 7.18, 40.56], [3.69, 3.89, 40.26], [0.86, 4.47, 40.08], [3.69, 1.0, 39.66], [0.86, 1.57, 39.48], [3.69, 6.31, 39.19], [3.69, 7.83, 38.45], [5.08, 3.3, 37.79], [2.31, 3.3, 37.79], [0.86, 5.65, 37.62], [2.31, 8.01, 37.47], [5.08, 8.01, 37.47], [3.69, 3.48, 36.8], [3.72, 5.01, 36.08], [0.85, 1.69, 35.73], [3.68, 2.26, 35.6], [0.84, 6.89, 35.2], [3.7, 7.43, 35.01], [0.94, 4.11, 34.75], [0.94, 5.65, 34.03], [2.28, 0.81, 32.87], [5.37, 1.5, 33.1], [3.7, 3.58, 33.26], [5.22, 5.81, 33.09], [2.39, 5.87, 33.22], [0.99, 1.48, 31.99], [1.59, 3.05, 31.57], [3.88, 7.18, 31.38], [0.31, 0.82, 30.55]], "relaxed_positions_A": [[0.0, 0.9, 7.28], [0.0, 7.02, 7.42], [0.0, 5.12, 7.57], [0.0, 2.01, 8.84], [2.84, 0.0, 8.84], [4.26, 5.01, 8.84], [1.42, 5.01, 8.84], [1.27, 6.92, 8.84], [1.56, 3.11, 8.84], [4.4, 6.92, 8.84], [4.11, 3.11, 8.84], [0.0, 5.12, 10.11], [2.84, 4.91, 10.11], [2.84, 3.01, 10.26], [0.0, 7.02, 10.26], [0.0, 0.9, 10.41], [2.84, 1.11, 10.41], [2.84, 6.02, 11.68], [0.0, 4.01, 11.68], [1.42, 1.0, 11.68], [4.26, 1.0, 11.68], [4.11, 2.91, 11.68], [4.4, 7.12, 11.68], [1.56, 2.91, 11.68], [1.27, 7.12, 11.68], [2.84, 1.11, 12.95], [0.0, 0.9, 12.95], [5.67, 7.02, 13.1], [2.84, 3.01, 13.1], [2.84, 4.91, 13.24], [0.0, 5.12, 13.24], [0.0, 2.01, 14.52], [2.84, 0.0, 14.52], [4.26, 5.01, 14.52], [1.42, 5.01, 14.52], [1.27, 6.92, 14.52], [1.56, 3.11, 14.52], [4.4, 6.92, 14.52], [4.11, 3.11, 14.52], [5.67, 5.12, 15.79], [2.84, 4.91, 15.79], [2.84, 3.01, 15.93], [5.67, 7.02, 15.93], [0.0, 0.9, 16.08], [2.84, 1.11, 16.08], [2.84, 6.02, 17.35], [5.67, 4.01, 17.35], [1.42, 1.0, 17.35], [4.26, 1.0, 17.35], [4.11, 2.91, 17.35], [4.4, 7.12, 17.35], [1.56, 2.91, 17.35], [1.27, 7.12, 17.35], [2.84, 1.11, 18.62], [5.67, 0.9, 18.62], [0.0, 7.02, 18.77], [2.84, 3.01, 18.77], [2.84, 4.91, 18.92], [5.67, 5.12, 18.92], [5.67, 2.01, 20.19], [2.84, 0.0, 20.19], [4.26, 5.01, 20.19], [1.42, 5.01, 20.19], [1.27, 6.92, 20.19], [1.56, 3.11, 20.19], [4.4, 6.92, 20.19], [4.11, 3.11, 20.19], [0.0, 5.12, 21.46], [2.84, 4.91, 21.46], [2.84, 3.01, 21.61], [0.0, 7.02, 21.61], [5.67, 0.9, 21.75], [2.84, 1.11, 21.75], [2.84, 6.02, 23.03], [0.0, 4.01, 23.03], [1.42, 1.0, 23.03], [4.26, 1.0, 23.03], [4.11, 2.91, 23.03], [4.4, 7.12, 23.03], [1.56, 2.91, 23.03], [1.27, 7.12, 23.03], [2.84, 1.11, 24.3], [0.0, 0.9, 24.3], [0.0, 7.02, 24.44], [2.84, 3.01, 24.44], [2.84, 4.91, 24.59], [0.0, 5.12, 24.59], [0.0, 1.98, 25.88], [2.83, -0.03, 25.86], [4.26, 5.02, 25.86], [1.42, 5.02, 25.85], [1.27, 6.91, 25.86], [1.55, 3.11, 25.84], [4.42, 6.92, 25.87], [4.11, 3.1, 25.86], [0.0, 5.13, 27.15], [2.84, 4.89, 27.1], [2.81, 3.01, 27.23], [0.02, 7.02, 27.34], [0.03, 0.89, 27.48], [2.8, 1.12, 27.4], [2.85, 5.96, 28.7], [-0.06, 4.02, 28.67], [1.46, 0.97, 28.75], [4.24, 1.0, 28.64], [4.11, 2.9, 28.63], [4.36, 7.17, 28.66], [1.51, 2.94, 28.64], [1.4, 7.12, 28.63], [2.89, 1.21, 29.95], [2.85, 3.13, 29.97], [3.44, 4.84, 30.13], [3.69, 5.42, 48.57], [0.86, 6.09, 48.07], [3.69, 2.63, 47.83], [3.7, 4.24, 47.36], [5.14, 7.74, 46.55], [2.26, 7.74, 46.55], [0.87, 2.05, 46.4], [2.3, 4.49, 46.38], [5.1, 4.49, 46.38], [3.7, 7.93, 45.67], [3.69, 1.43, 44.92], [0.86, 6.15, 44.55], [3.7, 6.72, 44.46], [0.86, 3.23, 44.0], [3.7, 3.83, 43.87], [0.86, 0.5, 43.49], [0.86, 2.03, 42.79], [2.24, 5.53, 42.13], [5.15, 5.53, 42.13], [3.7, 7.88, 41.96], [5.15, 2.22, 41.81], [2.24, 2.22, 41.81], [0.86, 5.71, 41.14], [0.86, 7.23, 40.41], [3.7, 3.95, 40.11], [0.86, 4.52, 39.93], [3.69, 1.05, 39.51], [0.86, 1.62, 39.33], [3.7, 6.37, 39.04], [3.7, 7.88, 38.3], [5.08, 3.35, 37.63], [2.31, 3.35, 37.63], [0.86, 5.71, 37.47], [2.31, 8.06, 37.31], [5.08, 8.06, 37.32], [3.7, 3.54, 36.65], [3.72, 5.07, 35.94], [0.85, 1.76, 35.55], [3.69, 2.32, 35.45], [0.86, 6.97, 35.07], [3.69, 7.49, 34.87], [0.97, 4.2, 34.65], [0.93, 5.72, 33.91], [2.23, 0.96, 32.75], [5.31, 1.58, 32.87], [3.65, 3.67, 33.1], [5.18, 5.87, 33.03], [2.35, 5.96, 33.05], [0.97, 1.62, 31.82], [1.51, 3.2, 31.4], [3.93, 7.27, 31.28], [0.32, 0.91, 30.36]], "largest_force_eV_per_A": 0.054}, "notes_on_the_results": {"warnings": ["Alone, the slab of Co₃O₄ has states deep in its gap, as a face that isn't fully reconstructed does. Its bare levels, the dipole and the work may therefore be far from a real surface's, and so may the line-up where the crystals hardly bond."]}, "run_times": ["structure search with the learned potential PET-MAD and D3 (164 atoms): 303 s on 16 vCPUs (AMD EPYC).", "r²SCAN+rVV10 potentials and edges of a bulk crystal in our DFT code, 2 runs (13 to 14 atoms): 8 to 15 s each on 16 vCPUs (AMD EPYC).", "HSE06 band edges of a bulk crystal in our DFT code, 2 runs (13 to 14 atoms): 15 to 31 s each on 16 vCPUs (AMD EPYC).", "r²SCAN+rVV10 relaxation of a slab in our DFT code, 5 runs (52 to 164 atoms): 45 to 3,994 s each on 16 vCPUs (AMD EPYC, Intel Xeon).", "r²SCAN+rVV10 single point of a slab in our DFT code (164 atoms): 885 s on 60 vCPUs (Intel Xeon).", "r²SCAN+rVV10 single point of a slab in our DFT code, 2 runs (52 to 112 atoms): 56 to 987 s each on 16 vCPUs (Intel Xeon)."]}